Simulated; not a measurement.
{"solid": "Cu4O3", "about": "A crystal that was tested as a rival to conductors in their atomic layer deposition. It may be unstable, or no solid at these temperatures. It was relaxed from a database's structure, with no shaking. No other forms were searched, so this needn't be the lowest or the usual one.", "method": "Plane-wave PAW DFT, with no Hubbard U or spin–orbit coupling. rev-vdW-DF2 made the structures, and the other functionals are single points on those. Each energy had a search for lower electronic states, and is extrapolated to no smearing. optB88-vdW is close kin to rev-vdW-DF2, so their agreement shows little, and RPBE has no dispersion, which leaves layered and molecular crystals strained or unbound. Every functional's thermal terms come from rev-vdW-DF2's harmonic phonons (by phonopy), at a fixed volume, with no electronic, magnetic or configurational entropy. Melting, sublimation and other changes of phase are ignored.", "lab_check": "This sort of solid hasn't been checked against measurements here.", "formation_in_eV_an_atom": {"from": "solid Cu and O₂ as an ideal gas at 1 bar", "static_energy": {"rev-vdW-DF2": -0.581, "r²SCAN+rVV10": -0.67, "optB88-vdW": -0.652, "RPBE": -0.399}, "agreement_on_that": "The methods agree on the sign, and range over 0.27 eV an atom, or 47% of their mean.", "enthalpy_at_298_K": {"rev-vdW-DF2": -0.574, "r²SCAN+rVV10": -0.662, "optB88-vdW": -0.645, "RPBE": -0.391}, "free_energy_at_200_°C": {"rev-vdW-DF2": -0.396, "r²SCAN+rVV10": -0.484, "optB88-vdW": -0.467, "RPBE": -0.214}, "free_energy_at_300_°C": {"rev-vdW-DF2": -0.36, "r²SCAN+rVV10": -0.448, "optB88-vdW": -0.43, "RPBE": -0.177}, "free_energy_at_400_°C": {"rev-vdW-DF2": -0.323, "r²SCAN+rVV10": -0.411, "optB88-vdW": -0.394, "RPBE": -0.141}}, "in_rev-vdW-DF2": {"space_group": "Fddd (70)", "begun_in": "I4_1/amd", "volume_in_Å³_an_atom": 12.14, "shortest_distances_in_Å": {"Cu–Cu": 2.943, "Cu–O": 1.837, "O–O": 2.58}, "structure": {"cell": {"a_Å": 6.446, "b_Å": 6.446, "c_Å": 6.423, "alpha": 125.557, "beta": 125.557, "gamma": 80.85}, "fractional_positions": "Cu 0.3750 0.6250 0.7500; Cu 0.3750 0.6250 0.2500; Cu 0.8750 0.6250 0.2500; Cu 0.3750 0.1250 0.7500; Cu 0.8750 0.1250 0.2500; Cu 0.8750 0.1250 0.7500; Cu 0.3750 0.1250 0.2500; Cu 0.8750 0.6250 0.7500; O 0.5000 0.5000 0.0000; O 0.2500 0.7500 0.5000; O 0.5129 0.0129 0.5000; O 0.7629 0.7629 0.0000; O 0.2371 0.2371 0.0000; O 0.9871 0.4871 0.5000"}, "phonons": {"atoms_in_the_supercell": 56, "highest_in_cm⁻¹_with_no_LO–TO_splitting": 630, "zero_point_energy_in_eV_an_atom": 0.053, "entropy_at_298_K_in_J/K_a_mole_of_formula_units": 183.5}}, "Kohn–Sham_gap_in_eV_on_the_k-mesh,_which_can_miss_the_band_edges_or_a_crossing": {"rev-vdW-DF2": 0.0, "r²SCAN+rVV10": 0.28, "optB88-vdW": 0.0, "RPBE": 0.0}, "moments_in_μB": {"rev-vdW-DF2": {"largest_on_an_atom": 0.36, "net_a_formula_unit": 0.0}, "r²SCAN+rVV10": {"largest_on_an_atom": 0.57, "net_a_formula_unit": 0.0}, "optB88-vdW": {"largest_on_an_atom": 0.39, "net_a_formula_unit": 0.0}, "RPBE": {"largest_on_an_atom": 0.42, "net_a_formula_unit": 0.0}}, "doubts": ["Only collinear magnetic orders that fit this cell were searched. Without a U these functionals describe such a salt's open d shells poorly."], "run_times": ["rev-vdW-DF2 relaxation of a crystal, 2 runs (14 atoms): 10 to 33 s each on 16 vCPUs (AMD EPYC).", "rev-vdW-DF2 single point, with a search for lower electronic states, 2 runs (14 atoms): 56 to 114 s each on 16 vCPUs (AMD EPYC).", "r²SCAN+rVV10 single point, with a search for lower electronic states (14 atoms): 81 s on 16 vCPUs (AMD EPYC).", "optB88-vdW single point, with a search for lower electronic states (14 atoms): 62 s on 16 vCPUs (AMD EPYC).", "RPBE single point, with a search for lower electronic states (14 atoms): 53 s on 16 vCPUs (AMD EPYC).", "rev-vdW-DF2 forces for phonopy's finite displacements, in the DFT code (56 atoms): 445 s on 16 vCPUs (AMD EPYC)."]}